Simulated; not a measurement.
{"material": "Immm CsO(011) on P-3m1 CaMg₂Sb₂(0001)", "family": "junctions of semiconductors and insulators", "design": {"substrate": "CaMg2Sb2", "film": "CsO", "fit": 1}, "method": "One abrupt interface between two stoichiometric slabs in vacuum, at 0 K, with the film strained to the substrate. Indices are on the axes of each space group's standard setting. Each crystal was relaxed beforehand in r²SCAN+rVV10 in VASP. The learned potential PET-MAD ranked its faces and endings, and with D3 chose the arrangement, and but for magnetic metals and some other magnets set the film's thinning and inner displacements and each slab's far face, which DFT holds as they are. r²SCAN+rVV10 in our DFT code (PAW, 480 eV, dipole correction) relaxed up to 6 Å on each side of the interface, and the same atoms of each slab alone, for up to three pairs of endings. The values are those of the pair with the highest work of separation less the cost of its two cuts, which is the potential's less what the bare slabs gain in DFT. Band edges are those of the unstrained bulk crystals in HSE06, plus any spin–orbit shift from r²SCAN in VASP, lined up by the atoms' potentials in each slab's middle, and followed to the interface along any field there.", "check_against_measurements": {"summary": "The valence offsets were compared with published measurements on 103 pairs, whatever face was measured, and the conduction offsets on 40, many of them derived from measured gaps. They were 0.91 and 0.93 eV off (root mean square). Half of the valence offsets were within 0.38 eV, but 19 missed by over 1 eV, and the worst by 3.9 eV. Sorted afterwards, those with a face that is said to be made neutral by a partly filled plane, or with a warning of a field, did no better than predicting no change, and those with a gap of over 6 eV were about 1.2 eV off. The work and the dipole are unchecked. About a fifth of the library was added after this comparison: most of its magnets, ordered alloys and semimetals, every crystal of over 24 atoms, and those with Pr, Nd or a noble gas.", "properties": {"valence offset": {"bar": "missed, with a mean error in a change of 0.92 eV, against a bar of 0.35 and 1.76 for predicting no change", "least_change_taken_as_resolved": "0.95 eV"}, "conduction offset": {"bar": "missed, with a mean error in a change of 0.70 eV, against a bar of 0.35 and 1.42 for predicting no change", "least_change_taken_as_resolved": "0.95 eV"}}}, "known_limit": "Our DFT code often warns that a k-mesh, which is shifted off Γ, lacks the crystal's symmetry. For 107 bulk crystals with that warning, the HSE06 gaps were within 0.1 eV of VASP's. Its effect on the slabs is untested.", "warnings": ["Nothing tests how far the two crystals would react in time, or whether this interface could be grown. Other faces, endings or oxygen contents can give very different values."], "substrate": {"formula": "CaMg2Sb2", "space_group": "P-3m1", "lattice_lengths_A": [4.652, 4.652, 7.538], "face": "(0001)", "cells_in_the_ending": 1, "outer_planes_before_relaxing": "Mg, Sb at 0.9 Å, Ca at 2.8 Å", "on_the_relaxed_bare_face": "each element's outermost atom lies at a depth of 0.0 Å for Mg, 0.6 Å for Sb and 2.6 Å for Ca", "hse06_gap_eV": 1.17, "r2scan_rvv10_gap_without_spin_orbit_coupling_eV": 1.15, "spin_orbit_coupling_included": true, "bare_ionisation_energy_eV": 3.88, "bare_electron_affinity_eV": 2.7}, "film": {"formula": "CsO", "space_group": "Immm", "lattice_lengths_A": [4.281, 6.384, 7.485], "face": "(011)", "cells_in_the_ending": 1, "outer_planes_before_relaxing": "Cs, O at 0.6 Å, O at 1.8 Å, Cs at 2.4 Å", "on_the_relaxed_bare_face": "each element's outermost atom lies at a depth of 0.0 Å for Cs and 0.7 Å for O", "note": "The lattice lengths are the unstrained crystal's, and the bare levels the strained film's.", "hse06_gap_eV": 3.23, "r2scan_rvv10_gap_without_spin_orbit_coupling_eV": 2.08, "spin_orbit_coupling_included": true, "bare_ionisation_energy_eV": 2.48, "bare_electron_affinity_eV": -0.74}, "fit": "7 cells of CsO(011) on 8 of CaMg₂Sb₂(0001), with [31-1] along [1-100], in 149.9 Å² and 232 atoms; the film is strained by +2.7% and −0.9% in the plane and −0.2% along its normal", "values": {"valence_offset_eV": -0.73, "conduction_offset_eV": 1.32, "work_of_separation_J_per_m2": 0.44, "shortest_distance_across_A": 2.01, "interface_dipole_eV": -2.12, "alignment": "straddling (type I), with the lower conduction edge in CaMg₂Sb₂ and the higher valence edge in CaMg₂Sb₂"}, "standard_errors": {}, "definitions": {"valence_offset_eV": "The film's valence edge less the substrate's.", "conduction_offset_eV": "The film's conduction edge less the substrate's.", "work_of_separation_J_per_m2": "The energy to part the interface into two relaxed slabs, with the film still strained.", "shortest_distance_across_A": "The shortest distance between an atom of the substrate and one of the film.", "interface_dipole_eV": "How far joining raises the film's levels against the substrate's, from where a common vacuum level puts them."}, "search": ["the learned potential PET-MAD, with D3's dispersion, relaxed 32 placings, and has a work of separation of 0.51 J/m² for this one", "CaMg₂Sb₂ ends, before relaxing and in one cell of its face, in Mg, Sb at 0.9 Å, Ca at 2.8 Å", "CsO ends, before relaxing and in one cell of its face, in Cs, O at 0.6 Å, O at 1.8 Å, Cs at 2.4 Å"], "other_endings": [], "bonding": "shortest distance across 2.01 Å (O–Mg, the film's atom first); contacts within 1.17 times their covalent radii and 0.7 Å of both atoms' shortest: O–Mg 2.0 per nm² at 2.01–2.03 Å, Cs–Mg 4.7 per nm² at 3.51–4.20 Å, Cs–Sb 6.0 per nm² at 3.85–4.12 Å", "structure": {"cell_A": [[0.0, 8.057, 0.0], [-18.607, 0.0, 0.0], [0.0, 0.0, 53.76]], "symbols": "Mg Sb Ca Sb Mg Mg Sb Ca Sb Mg Mg Sb Ca Sb Mg Mg Sb Ca Sb Mg Mg Sb Ca Sb Mg Mg Sb Ca Sb Mg Mg Sb Ca Sb Mg Mg Sb Ca Sb Mg Mg Sb Ca Sb Mg Mg Sb Ca Sb Mg Mg Sb Ca Sb Mg Mg Sb Ca Sb Mg Mg Sb Ca Sb Mg Mg Sb Ca Sb Mg Mg Sb Ca Sb Mg Mg Sb Ca Sb Mg Mg Sb Ca Sb Mg Mg Sb Ca Sb Mg Mg Sb Ca Sb Mg Mg Sb Ca Sb Mg Mg Sb Ca Sb Mg Mg Sb Ca Sb Mg Mg Sb Ca Sb Mg Mg Sb Ca Sb Mg Cs O O Cs Cs O O Cs Cs O O Cs Cs O O Cs Cs O O Cs Cs O O Cs Cs O O Cs Cs O O Cs Cs O O Cs Cs O O Cs Cs O O Cs Cs O O Cs Cs O O Cs Cs O O Cs Cs O O Cs Cs O O Cs Cs O O Cs Cs O O Cs Cs O O Cs Cs O O Cs Cs O O Cs Cs O O Cs Cs O O Cs Cs O O Cs Cs O O Cs Cs O O Cs Cs O O Cs Cs O O Cs", "substrate_atoms": 120, "positions_from_the_learned_potential_A": [[-11.63, 1.35, 6.92], [-13.96, 2.69, 7.52], [-13.95, 0.0, 9.48], [-11.63, 1.34, 11.3], [-13.96, 2.69, 12.23], [-11.63, 1.34, 14.21], [-13.96, 2.69, 15.14], [-13.96, 0.0, 16.99], [-11.63, 1.34, 18.84], [-13.96, 2.69, 19.77], [-11.63, 1.34, 21.75], [-13.99, 2.67, 22.7], [-14.18, 7.99, 24.45], [-11.61, 1.29, 26.33], [-13.99, 2.61, 26.45], [-13.96, 5.38, 6.92], [-16.28, 6.72, 7.52], [-16.28, 4.03, 9.48], [-13.96, 5.37, 11.3], [-16.28, 6.71, 12.23], [-13.96, 5.37, 14.21], [-16.28, 6.71, 15.14], [-16.28, 4.03, 16.99], [-13.96, 5.37, 18.84], [-16.28, 6.71, 19.77], [-13.96, 5.37, 21.75], [-16.32, 6.7, 22.65], [-16.51, 4.1, 24.65], [-14.02, 5.34, 26.34], [-16.09, 6.59, 27.78], [-6.98, 1.35, 6.92], [-9.3, 2.69, 7.52], [-9.3, 0.0, 9.48], [-6.98, 1.34, 11.3], [-9.3, 2.69, 12.23], [-6.98, 1.34, 14.21], [-9.3, 2.69, 15.14], [-9.3, 0.0, 16.99], [-6.98, 1.34, 18.84], [-9.3, 2.69, 19.77], [-6.98, 1.34, 21.75], [-9.3, 2.69, 22.64], [-9.27, 0.01, 24.31], [-6.96, 1.4, 26.28], [-9.29, 2.68, 26.46], [-9.31, 5.38, 6.92], [-11.63, 6.72, 7.52], [-11.63, 4.03, 9.48], [-9.3, 5.37, 11.3], [-11.63, 6.71, 12.23], [-9.3, 5.37, 14.21], [-11.63, 6.71, 15.14], [-11.63, 4.03, 16.99], [-9.3, 5.37, 18.84], [-11.63, 6.71, 19.77], [-9.3, 5.37, 21.75], [-11.65, 6.71, 22.7], [-11.66, 3.96, 24.32], [-9.29, 5.37, 26.34], [-11.65, 6.65, 26.25], [-2.33, 1.35, 6.92], [-4.65, 2.69, 7.52], [-4.65, 0.0, 9.48], [-2.33, 1.34, 11.3], [-4.65, 2.69, 12.23], [-2.33, 1.34, 14.21], [-4.65, 2.69, 15.14], [-4.65, 0.0, 16.99], [-2.33, 1.34, 18.84], [-4.65, 2.69, 19.77], [-2.33, 1.34, 21.75], [-4.62, 2.7, 22.7], [-4.45, 0.02, 24.49], [-2.24, 1.46, 26.6], [-4.62, 2.8, 26.55], [-4.65, 5.38, 6.92], [-6.98, 6.72, 7.52], [-6.97, 4.03, 9.48], [-4.65, 5.37, 11.3], [-6.98, 6.71, 12.23], [-4.65, 5.37, 14.21], [-6.98, 6.71, 15.14], [-6.98, 4.03, 16.99], [-4.65, 5.37, 18.84], [-6.98, 6.71, 19.77], [-4.65, 5.37, 21.75], [-6.95, 6.73, 22.67], [-6.94, 4.05, 24.34], [-4.57, 5.52, 26.48], [-6.96, 6.76, 26.48], [-16.28, 1.35, 6.92], [-0.0, 2.69, 7.52], [-18.6, 0.0, 9.48], [-16.28, 1.34, 11.3], [0.0, 2.69, 12.23], [-16.28, 1.34, 14.21], [0.0, 2.69, 15.14], [0.0, 0.0, 16.99], [-16.28, 1.34, 18.84], [0.0, 2.69, 19.77], [-16.28, 1.34, 21.75], [-0.01, 2.68, 22.69], [-0.01, 8.05, 24.68], [-16.34, 1.24, 26.58], [-18.52, 2.88, 27.76], [-0.0, 5.38, 6.92], [-2.33, 6.72, 7.52], [-2.32, 4.03, 9.48], [0.0, 5.37, 11.3], [-2.33, 6.71, 12.23], [0.0, 5.37, 14.21], [-2.33, 6.71, 15.14], [-2.33, 4.03, 16.99], [0.0, 5.37, 18.84], [-2.33, 6.71, 19.77], [0.0, 5.37, 21.75], [-2.3, 6.71, 22.67], [-2.12, 4.15, 24.66], [-0.02, 5.51, 26.79], [-2.46, 6.97, 27.79], [-2.68, 4.5, 46.84], [-5.2, 6.28, 46.11], [-0.7, 5.75, 45.01], [-3.15, 7.48, 44.38], [-0.76, 5.83, 41.92], [-3.24, 7.6, 41.3], [-4.01, 0.12, 40.14], [-3.83, 5.35, 39.52], [-1.46, 3.65, 37.07], [-3.94, 5.42, 36.45], [-4.71, 6.0, 35.3], [-1.87, 6.62, 34.67], [-4.75, 6.08, 32.09], [-1.97, 6.64, 30.96], [-2.74, 7.21, 29.8], [-2.82, 4.16, 29.61], [-8.0, 5.65, 46.84], [-10.51, 7.43, 46.11], [-6.01, 6.9, 45.01], [-8.46, 0.57, 44.38], [-6.08, 6.98, 41.92], [-8.55, 0.69, 41.3], [-9.33, 1.27, 40.14], [-9.15, 6.5, 39.52], [-6.78, 4.8, 37.07], [-9.25, 6.57, 36.45], [-10.03, 7.15, 35.3], [-7.19, 7.77, 34.67], [-10.09, 7.37, 32.29], [-7.21, 7.81, 31.74], [-8.02, 0.34, 30.64], [-7.9, 5.58, 29.91], [-13.32, 6.8, 46.84], [-15.83, 0.52, 46.11], [-11.33, 8.06, 45.01], [-13.78, 1.72, 44.38], [-11.4, 0.08, 41.92], [-13.87, 1.84, 41.3], [-14.65, 2.42, 40.14], [-14.46, 7.65, 39.52], [-12.1, 5.96, 37.07], [-14.57, 7.72, 36.45], [-15.35, 0.24, 35.3], [-12.5, 0.86, 34.67], [-15.41, 0.51, 31.99], [-12.57, 1.15, 31.75], [-13.32, 1.78, 30.62], [-12.83, 7.13, 29.63], [-0.03, 7.95, 46.84], [-2.54, 1.67, 46.11], [-16.65, 1.15, 45.01], [-0.49, 2.87, 44.38], [-16.71, 1.23, 41.92], [-0.58, 2.99, 41.3], [-1.35, 3.57, 40.14], [-1.17, 0.74, 39.52], [-17.41, 7.11, 37.07], [-1.28, 0.81, 36.45], [-2.05, 1.39, 35.3], [-17.82, 2.02, 34.67], [-2.19, 1.39, 31.96], [-17.9, 2.35, 30.99], [-0.01, 2.91, 29.8], [-18.51, 0.04, 29.58], [-5.34, 1.05, 46.84], [-7.85, 2.82, 46.11], [-3.35, 2.3, 45.01], [-5.8, 4.02, 44.38], [-3.42, 2.38, 41.92], [-5.89, 4.14, 41.3], [-6.67, 4.73, 40.14], [-6.49, 1.89, 39.52], [-4.12, 0.2, 37.07], [-6.59, 1.96, 36.45], [-7.37, 2.55, 35.3], [-4.53, 3.17, 34.67], [-7.47, 2.62, 32.28], [-4.53, 3.1, 31.73], [-5.4, 3.73, 30.69], [-5.41, 0.95, 29.73], [-10.66, 2.2, 46.84], [-13.17, 3.97, 46.11], [-8.67, 3.45, 45.01], [-11.12, 5.17, 44.38], [-8.74, 3.53, 41.92], [-11.21, 5.29, 41.3], [-11.99, 5.88, 40.14], [-11.8, 3.04, 39.52], [-9.44, 1.35, 37.07], [-11.91, 3.11, 36.45], [-12.69, 3.7, 35.3], [-9.85, 4.32, 34.67], [-12.76, 4.05, 32.22], [-9.94, 4.5, 31.79], [-10.68, 5.11, 30.64], [-10.5, 2.33, 29.9], [-15.97, 3.35, 46.84], [-18.49, 5.13, 46.11], [-13.99, 4.6, 45.01], [-16.44, 6.32, 44.38], [-14.05, 4.68, 41.92], [-16.53, 6.45, 41.3], [-17.3, 7.03, 40.14], [-17.12, 4.2, 39.52], [-14.75, 2.5, 37.07], [-17.23, 4.26, 36.45], [-18.0, 4.85, 35.3], [-15.16, 5.47, 34.67], [-18.04, 5.11, 31.58], [-15.21, 5.93, 30.87], [-16.01, 6.55, 29.78], [-15.46, 3.42, 29.58]], "relaxed_positions_A": [[-11.63, 1.35, 6.92], [-13.96, 2.69, 7.52], [-13.95, 0.0, 9.48], [-11.63, 1.34, 11.3], [-13.96, 2.69, 12.23], [-11.63, 1.34, 14.21], [-13.96, 2.69, 15.14], [-13.96, 0.0, 16.99], [-11.63, 1.34, 18.84], [-13.96, 2.69, 19.77], [-11.63, 1.34, 21.75], [-13.99, 2.67, 22.69], [-14.14, 7.99, 24.49], [-11.59, 1.28, 26.28], [-13.93, 2.59, 26.65], [-13.96, 5.38, 6.92], [-16.28, 6.72, 7.52], [-16.28, 4.03, 9.48], [-13.96, 5.37, 11.3], [-16.28, 6.71, 12.23], [-13.96, 5.37, 14.21], [-16.28, 6.71, 15.14], [-16.28, 4.03, 16.99], [-13.96, 5.37, 18.84], [-16.28, 6.71, 19.77], [-13.96, 5.37, 21.75], [-16.31, 6.7, 22.67], [-16.47, 4.08, 24.68], [-13.98, 5.32, 26.36], [-16.08, 6.59, 27.81], [-6.98, 1.35, 6.92], [-9.3, 2.69, 7.52], [-9.3, 0.0, 9.48], [-6.98, 1.34, 11.3], [-9.3, 2.69, 12.23], [-6.98, 1.34, 14.21], [-9.3, 2.69, 15.14], [-9.3, 0.0, 16.99], [-6.98, 1.34, 18.84], [-9.3, 2.69, 19.77], [-6.98, 1.34, 21.75], [-9.3, 2.69, 22.64], [-9.28, -0.01, 24.33], [-6.94, 1.38, 26.25], [-9.27, 2.67, 26.57], [-9.31, 5.38, 6.92], [-11.63, 6.72, 7.52], [-11.63, 4.03, 9.48], [-9.3, 5.37, 11.3], [-11.63, 6.71, 12.23], [-9.3, 5.37, 14.21], [-11.63, 6.71, 15.14], [-11.63, 4.03, 16.99], [-9.3, 5.37, 18.84], [-11.63, 6.71, 19.77], [-9.3, 5.37, 21.75], [-11.65, 6.71, 22.67], [-11.67, 3.98, 24.35], [-9.26, 5.35, 26.25], [-11.6, 6.63, 26.5], [-2.33, 1.35, 6.92], [-4.65, 2.69, 7.52], [-4.65, 0.0, 9.48], [-2.33, 1.34, 11.3], [-4.65, 2.69, 12.23], [-2.33, 1.34, 14.21], [-4.65, 2.69, 15.14], [-4.65, 0.0, 16.99], [-2.33, 1.34, 18.84], [-4.65, 2.69, 19.77], [-2.33, 1.34, 21.75], [-4.62, 2.7, 22.69], [-4.44, 0.02, 24.51], [-2.23, 1.46, 26.62], [-4.62, 2.79, 26.65], [-4.65, 5.38, 6.92], [-6.98, 6.72, 7.52], [-6.97, 4.03, 9.48], [-4.65, 5.37, 11.3], [-6.98, 6.71, 12.23], [-4.65, 5.37, 14.21], [-6.98, 6.71, 15.14], [-6.98, 4.03, 16.99], [-4.65, 5.37, 18.84], [-6.98, 6.71, 19.77], [-4.65, 5.37, 21.75], [-6.95, 6.73, 22.66], [-6.92, 4.05, 24.36], [-4.56, 5.51, 26.46], [-6.95, 6.75, 26.59], [-16.28, 1.35, 6.92], [-0.0, 2.69, 7.52], [-18.6, 0.0, 9.48], [-16.28, 1.34, 11.3], [0.0, 2.69, 12.23], [-16.28, 1.34, 14.21], [0.0, 2.69, 15.14], [0.0, 0.0, 16.99], [-16.28, 1.34, 18.84], [0.0, 2.69, 19.77], [-16.28, 1.34, 21.75], [-0.0, 2.68, 22.7], [0.01, 8.06, 24.72], [-16.32, 1.25, 26.6], [-18.51, 2.88, 27.8], [-0.0, 5.38, 6.92], [-2.33, 6.72, 7.52], [-2.32, 4.03, 9.48], [0.0, 5.37, 11.3], [-2.33, 6.71, 12.23], [0.0, 5.37, 14.21], [-2.33, 6.71, 15.14], [-2.33, 4.03, 16.99], [0.0, 5.37, 18.84], [-2.33, 6.71, 19.77], [0.0, 5.37, 21.75], [-2.3, 6.71, 22.67], [-2.11, 4.15, 24.69], [-0.0, 5.51, 26.78], [-2.46, 6.96, 27.82], [-2.73, 4.52, 46.82], [-5.24, 6.3, 46.1], [-0.74, 5.77, 45.0], [-3.19, 7.49, 44.37], [-0.81, 5.85, 41.91], [-3.28, 7.62, 41.28], [-4.05, 0.14, 40.13], [-3.87, 5.37, 39.51], [-1.51, 3.67, 37.06], [-3.98, 5.44, 36.44], [-4.75, 6.02, 35.29], [-1.91, 6.64, 34.66], [-4.79, 6.1, 32.12], [-1.98, 6.63, 30.99], [-2.73, 7.19, 29.82], [-2.84, 4.16, 29.67], [-8.04, 5.67, 46.82], [-10.55, 7.45, 46.1], [-6.05, 6.92, 45.0], [-8.5, 0.59, 44.37], [-6.12, 7.0, 41.91], [-8.59, 0.71, 41.28], [-9.37, 1.29, 40.13], [-9.19, 6.52, 39.51], [-6.82, 4.82, 37.06], [-9.29, 6.59, 36.44], [-10.07, 7.17, 35.29], [-7.23, 7.79, 34.66], [-10.11, 7.37, 32.32], [-7.24, 7.8, 31.73], [-8.08, 0.35, 30.67], [-7.94, 5.54, 29.95], [-13.36, 6.82, 46.82], [-15.87, 0.54, 46.1], [-11.37, 8.07, 45.0], [-13.82, 1.74, 44.37], [-11.44, 0.1, 41.91], [-13.91, 1.86, 41.28], [-14.69, 2.44, 40.13], [-14.5, 7.67, 39.51], [-12.14, 5.97, 37.06], [-14.61, 7.74, 36.44], [-15.39, 0.26, 35.29], [-12.55, 0.88, 34.66], [-15.47, 0.5, 32.05], [-12.63, 1.16, 31.8], [-13.4, 1.79, 30.69], [-12.87, 7.12, 29.76], [-0.07, 7.97, 46.82], [-2.58, 1.69, 46.1], [-16.69, 1.17, 45.0], [-0.53, 2.89, 44.37], [-16.75, 1.25, 41.91], [-0.62, 3.01, 41.28], [-1.4, 3.59, 40.13], [-1.21, 0.76, 39.51], [-17.45, 7.13, 37.06], [-1.32, 0.83, 36.44], [-2.1, 1.41, 35.29], [-17.86, 2.03, 34.66], [-2.25, 1.4, 32.0], [-17.95, 2.37, 31.06], [0.03, 2.94, 29.82], [-18.51, 0.05, 29.64], [-5.38, 1.06, 46.82], [-7.9, 2.84, 46.1], [-3.4, 2.32, 45.0], [-5.85, 4.04, 44.37], [-3.46, 2.4, 41.91], [-5.94, 4.16, 41.28], [-6.71, 4.74, 40.13], [-6.53, 1.91, 39.51], [-4.16, 0.22, 37.06], [-6.64, 1.98, 36.44], [-7.41, 2.56, 35.29], [-4.57, 3.19, 34.66], [-7.52, 2.62, 32.31], [-4.58, 3.1, 31.73], [-5.47, 3.75, 30.73], [-5.44, 0.95, 29.79], [-10.7, 2.22, 46.82], [-13.21, 3.99, 46.1], [-8.71, 3.47, 45.0], [-11.16, 5.19, 44.37], [-8.78, 3.55, 41.91], [-11.25, 5.31, 41.28], [-12.03, 5.9, 40.13], [-11.85, 3.06, 39.51], [-9.48, 1.37, 37.06], [-11.95, 3.13, 36.44], [-12.73, 3.72, 35.29], [-9.89, 4.34, 34.66], [-12.8, 4.07, 32.26], [-9.98, 4.5, 31.79], [-10.75, 5.13, 30.68], [-10.55, 2.3, 29.97], [-16.02, 3.37, 46.82], [-18.53, 5.14, 46.1], [-14.03, 4.62, 45.0], [-16.48, 6.34, 44.37], [-14.1, 4.7, 41.91], [-16.57, 6.46, 41.28], [-17.35, 7.05, 40.13], [-17.16, 4.21, 39.51], [-14.8, 2.52, 37.06], [-17.27, 4.28, 36.44], [-18.05, 4.87, 35.29], [-15.2, 5.49, 34.66], [-18.11, 5.13, 31.66], [-15.25, 5.93, 30.96], [-16.02, 6.52, 29.82], [-15.5, 3.41, 29.69]], "largest_force_eV_per_A": 0.035}, "run_times": ["structure search with the learned potential PET-MAD and D3 (232 atoms): 318 s on 16 vCPUs (Intel Xeon).", "r²SCAN+rVV10 potentials and edges of a bulk crystal in our DFT code, 2 runs (4 to 5 atoms): 6 to 12 s each on 16 vCPUs (AMD EPYC, Intel Xeon).", "HSE06 band edges of a bulk crystal in our DFT code, 2 runs (4 to 5 atoms): 7 to 8 s each on 16 vCPUs (AMD EPYC).", "r²SCAN+rVV10 relaxation of a slab in our DFT code, 3 runs (112 to 232 atoms): 123 to 2,610 s each on 16 vCPUs (Intel Xeon).", "r²SCAN+rVV10 single point of a slab in our DFT code (232 atoms): 644 s on 60 vCPUs (Intel Xeon).", "r²SCAN+rVV10 single point of a slab in our DFT code, 2 runs (112 to 120 atoms): 121 to 229 s each on 16 vCPUs (Intel Xeon)."]}